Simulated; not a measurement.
{"property": "structure and energy of a dislocation's core", "host": "C", "host_structure": "diamond-cubic", "dislocation": "Frank partial of interstitial type", "burgers_vector": "1/3⟨111⟩, 2.06 Å long", "line": "⟨110⟩", "fault_plane": "{111}", "form": "5/7 ring, with every atom fourfold (rings as seen along the line)", "series": "The Frank partial of interstitial type by host and by form, and the dislocations of diamond.", "cell": "A periodic cell of 312 atoms, 5.0 Å long along the line, has two straight dislocations of opposite sign, joined by a ribbon of extrinsic stacking fault. Each lies 13 Å from the nearest other, and the cell was strained to cancel its mean stress, except along the line.", "method": "Plane-wave PAW DFT, at 0 K, with no vibrations or spin–orbit coupling. Every run has a cutoff of 330 eV (the middle of its fade, and below the program's default for many elements) and Gaussian smearing of 0.01 eV. r²SCAN relaxed the structures, at its own lattice. The values in HSE06 and a dielectric-dependent r²SCAN hybrid (17.3% exact exchange, which is 1/ε∞ in r²SCAN) are single points on those. Each supercell's energy follows the DFT code's search for lower electronic states, magnetic ones included. Forces are under 0.005 eV/Å on a 1×1×2 k-mesh that is shifted by a quarter step. The final energies and bands are on Γ-centred meshes, of 1×1×6 in r²SCAN, and 1×1×4 in HSE06 and the dielectric-dependent r²SCAN hybrid.", "search": "Classical potentials, fitted to other crystals of this sort or to this one, relaxed 7854 starts from elasticity, some after heating. DFT relaxed 3 of their low or well-known forms. The learned potential PET-MAD then relaxed 160 random leaps from the lowest, and DFT relaxed none of its other forms. Only neutral cells of this period were tried.", "definition": "Energies are for each Å of one dislocation, as the mean of the two. The excess is over the same atoms in the perfect crystal, and depends on this cell. The core's energy is that less the array's anisotropic elastic energy and the fault's, such that a lone dipole of width d along x has 2 E_core + 2 K ln(d/b) + γd. So it depends on the choice of b as the core's radius. The excess volume is the cell's over the crystal's for the same atoms, at the crystal's length along the line.", "known_errors": "This kind of calculation missed its check against measurements. Only 4 of 11 HSE06 level depths were within a factor of 1.5 (median error 61%), and those of partials in CdTe, ZnSe and GaN, which charge each other in these cells, were 680–850% too deep. r²SCAN matched 9 of 11 imaged forms, no better than guessing, missing AlN's edge and GaN's mixed core. Two spacings in CdTe were 1% and 11% too wide. Energies and bond lengths are unchecked. For the lowest forms of 12 partials and Lomer dislocations, a cell with 1.8 times the atoms changed the core's energy by 0.005 eV/Å (2%) on average, and the array's HSE06 gap by 0.05 eV (5%). Split and metallic cores can change several times as much. In 19 random cases, twice as many leaps from another seed found a lower form twice, by up to 0.015 eV/Å (4%), and once missed the first search's, by 0.07 eV/Å (12%). In 58 tests of r²SCAN, PBEsol and RPBE on small cells, these settings gave forces within 0.5% of those at 600 eV with the default cores.", "excess_energy_eV_per_ang": {"r²SCAN": 3.856, "HSE06": 3.919, "dielectric-dependent r²SCAN hybrid": 3.989}, "agreement": "They span 0.133 eV/Å, or 3% of their mean size.", "in_r²SCAN": {"core_energy_eV_per_ang": 2.867, "elastic_energy_eV_per_ang": 0.889, "prefactor_K_eV_per_ang": 1.253, "fault_energy_mJ_per_m2": 249, "excess_volume_ang3_per_ang": 1.9, "crystal": {"lattice_ang": {"a": 3.56}, "stiffness_GPa": {"C11": 1115, "C12": 120, "C44": 589}}}, "Kohn_Sham_levels": {"about": "In eV above the perfect crystal's valence edge, as the potential at the atoms farthest from the cores places it, and at the mesh's k-points. Each lowest_empty_level includes any fall that r²SCAN finds on a mesh with 3×3 points across the line, which catches valleys away from Γ. They include the shifts from the array's strain and its fault. Where has_gap is false, bands overlap or are partly filled. bands has up to four filled and four empty ones that reach into the gap (in a magnetic cell each is one spin's), each as its lowest and highest level, its filling, and at its end nearest mid-gap its shares within 2.3 bonds of each core (where an even spread gives 0.11).", "r²SCAN": {"crystal's_gap": 4.38, "highest_filled_level": 0.14, "lowest_empty_level": 3.3, "has_gap": true}, "HSE06": {"crystal's_gap": 5.29, "highest_filled_level": 0.15, "lowest_empty_level": 4.24, "has_gap": true, "bands": [[-0.82, 0.06, 1.0, 0.07, 0.07], [-0.82, 0.15, 1.0, 0.09, 0.09], [4.24, 5.18, 0.0, 0.16, 0.16], [4.66, 5.18, 0.0, 0.24, 0.24], [5.01, 5.37, 0.0, 0.21, 0.22], [5.1, 5.37, 0.0, 0.26, 0.26]]}, "dielectric-dependent r²SCAN hybrid": {"crystal's_gap": 5.59, "highest_filled_level": 0.14, "lowest_empty_level": 4.52, "has_gap": true}}, "structure_in_r²SCAN": {"about": "z is along the line, and y normal to {111}. The atoms nearest to a core are given as element, x, y and z in Å from its middle, and Löwdin charge in e (less the cell's mean). Atoms count as bonded within 1.2 times the crystal's bond.", "cell_ang": [[13.19, -13.34, 0.0], [13.3, 13.34, 0.0], [0.0, 0.0, 5.03]], "one of the two cores": {"period_ang": 2.52, "in_5.03_ang_of_line": {"rings_of_3_4_5_or_7_atoms": {"5": 4, "7": 6}, "atoms_without_their_four_usual_neighbours": {}}, "shortest_and_longest_bonds_ang": {"C–C": [1.44, 1.8]}, "least_and_greatest_bond_angle_deg": [94, 130], "least_and_greatest_Voronoi_volume_percent_over_the_crystal's": [-14.4, 18.4], "atoms": ["C 0.52 -0.28 2.16 -0.01", "C 0.52 -0.28 4.67 -0.01", "C 0.92 0.56 3.52 0.01", "C 0.92 0.56 1.01 0.01", "C -0.87 -0.78 1.67 0.00", "C -0.87 -0.78 4.18 0.00", "C -1.60 -0.18 0.30 0.01", "C -1.60 -0.18 2.81 0.01", "C 1.61 -1.39 4.86 -0.02", "C 1.61 -1.39 2.34 -0.02", "C 0.70 2.05 1.18 0.00", "C 0.70 2.05 3.70 0.00", "C -1.53 1.60 0.08 -0.02", "C -1.53 1.60 2.60 -0.02", "C 2.37 0.38 3.59 0.02", "C 2.37 0.38 1.07 0.02", "C -0.07 2.42 5.00 0.01", "C -0.07 2.42 2.48 0.01", "C -0.83 -2.44 1.42 -0.01", "C -0.83 -2.44 3.94 -0.01", "C 2.38 -1.06 1.09 0.03", "C 2.38 -1.06 3.61 0.03"]}}, "run_times": ["r²SCAN relaxations of a clean dipole's atoms and cell, in the DFT code, 3 runs (312 atoms): 205 to 232 s each on 8 vCPUs (AMD EPYC).", "r²SCAN band edges of a clean dipole, in the DFT code, 2 runs (312 atoms): 15 to 24 s each on 16 vCPUs (AMD EPYC).", "r²SCAN band edges of a clean dipole, in the DFT code (312 atoms): 13 s on one H200.", "r²SCAN single point of a clean dipole, with a search for lower electronic states, in the DFT code (312 atoms): 128 s on 8 vCPUs (AMD EPYC).", "HSE06 single point of a clean dipole, with a search for lower electronic states, in the DFT code (312 atoms): 17 s on one H100.", "dielectric-dependent r²SCAN hybrid single point of a clean dipole, with a search for lower electronic states, in the DFT code (312 atoms): 22 s on one H200.", "r²SCAN relaxations of the stacking fault alone, in the DFT code (14 atoms): 14 s on 8 vCPUs (AMD EPYC).", "a search for other forms of the cores, with the learned potential PET-MAD (312 atoms): 731 s on 16 vCPUs (AMD EPYC).", "r²SCAN single point of the perfect supercell, with a search for lower electronic states, in the DFT code (288 atoms): 95 s on 8 vCPUs (AMD EPYC).", "HSE06 single point of the perfect supercell, with a search for lower electronic states, in the DFT code (288 atoms): 19 s on one H200.", "dielectric-dependent r²SCAN hybrid single point of the perfect supercell, with a search for lower electronic states, in the DFT code (288 atoms): 19 s on one H100."]}